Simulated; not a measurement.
{"material": "amorphous Mg₆₁Si₃₉ oxide", "family": "silicate, aluminate and oxynitride glasses", "design": {"Al": 0, "Mg": 61, "Sr": 0, "La": 0, "Y": 0, "Sc": 0, "Ta": 0, "Ti": 0, "nitrogen": 0}, "nominal_atomic_percent": {"Mg": 25.52, "Si": 16.32, "O": 58.16}, "method": "One small cell of this glass, which a learned potential quenched from the melt. r²SCAN in the DFT code relaxed the atoms without spin, in a cell whose volume the potential had set, and HSE06 was run on the result. A gap lies between a cell's highest filled and lowest empty levels at Γ, so tail and defect states count. The formation energy is from the elements' crystals and O₂ and N₂ molecules, with no correction. The quench is many orders of magnitude faster than any real melt's, and the glass has no hydrogen or pores, so a deposited film may be denser or lighter. This composition may crystallise or unmix when it is really melted.", "check_against_measurements": "None of these values has been checked against measurements.", "atoms_in_the_cell": {"Mg": 21, "O": 47, "Si": 13}, "shows_crystalline_order": false, "formation_energy_ev_per_atom": -2.935, "r2scan_gap_ev": 4.459, "hse06_gap_ev": 5.56, "relaxation": {"converged": true, "steps": 4, "energy_change_ev": -0.054, "largest_force_left_ev_per_angstrom": 0.048}, "structure_from_the_learned_potential": {"cubic_cell_side_angstrom": 9.941, "positions_angstrom": {"Mg": [[1.159, 0.804, 1.918], [9.782, 4.52, 9.838], [1.472, 3.13, 5.065], [7.07, 5.549, 8.546], [6.657, 6.279, 2.911], [3.989, 0.881, 4.189], [2.886, 5.952, 5.122], [5.555, 7.153, 5.735], [9.398, 1.042, 4.864], [9.33, 8.247, 4.102], [2.272, 9.017, 6.195], [4.641, 8.305, 1.299], [6.788, 1.403, 1.705], [9.542, 5.451, 5.873], [5.974, 1.82, 6.036], [2.471, 3.479, 1.938], [0.428, 5.809, 2.82], [2.115, 8.95, 9.157], [2.437, 6.293, 0.485], [1.106, 1.763, 8.895], [6.119, 2.275, 8.992]], "O": [[3.512, 7.423, 9.179], [3.576, 4.779, 0.958], [5.656, 0.127, 5.11], [5.777, 6.774, 7.679], [2.28, 2.106, 0.461], [6.005, 4.291, 9.71], [8.961, 7.312, 5.997], [2.422, 0.431, 7.811], [5.575, 4.451, 2.571], [0.834, 9.076, 2.832], [3.032, 7.513, 2.107], [5.85, 9.674, 2.473], [8.382, 5.876, 0.017], [8.571, 6.797, 2.592], [0.295, 9.464, 5.72], [1.537, 4.896, 6.245], [9.508, 2.921, 8.75], [0.46, 4.028, 1.758], [8.065, 2.708, 2.48], [1.455, 5.15, 9.008], [5.089, 1.884, 0.711], [0.509, 2.063, 3.468], [5.2, 2.771, 4.543], [3.164, 1.512, 2.563], [3.0, 4.164, 3.801], [0.619, 6.777, 1.049], [4.738, 1.813, 7.555], [8.078, 9.826, 3.998], [2.818, 1.694, 5.593], [1.075, 8.031, 7.688], [3.031, 9.042, 4.33], [3.639, 7.46, 6.448], [2.331, 2.969, 7.781], [5.656, 6.549, 1.206], [4.898, 5.525, 4.818], [1.437, 6.915, 4.102], [9.667, 2.536, 6.113], [3.707, 5.191, 7.676], [3.435, 9.708, 0.543], [8.382, 8.464, 0.525], [7.287, 2.325, 7.327], [8.372, 4.689, 7.217], [0.321, 0.245, 9.931], [6.474, 7.732, 4.181], [7.561, 0.914, 9.871], [8.673, 9.278, 7.961], [9.605, 4.473, 4.096]], "Si": [[4.156, 6.766, 7.858], [2.199, 4.599, 7.728], [3.634, 1.291, 0.992], [9.46, 3.295, 2.94], [8.958, 7.042, 0.979], [5.182, 4.973, 0.997], [4.668, 4.156, 3.96], [9.664, 8.47, 6.922], [8.711, 3.08, 7.331], [3.201, 1.703, 7.165], [8.7, 9.775, 9.544], [6.52, 9.345, 3.936], [2.146, 8.204, 3.265]]}}, "structure_relaxed_by_dft": {"cubic_cell_side_angstrom": 9.941, "positions_angstrom": {"Mg": [[1.154, 0.775, 1.901], [9.767, 4.5, 9.835], [1.475, 3.132, 5.059], [7.064, 5.555, 8.57], [6.642, 6.317, 2.871], [4.0, 0.889, 4.189], [2.899, 5.953, 5.13], [5.568, 7.162, 5.737], [9.411, 1.036, 4.872], [9.334, 8.258, 4.095], [2.269, 8.997, 6.192], [4.631, 8.299, 1.273], [6.8, 1.393, 1.694], [9.557, 5.455, 5.898], [5.968, 1.836, 6.034], [2.473, 3.477, 1.944], [0.44, 5.813, 2.837], [2.098, 8.954, 9.152], [2.426, 6.292, 0.475], [1.097, 1.748, 8.895], [6.095, 2.278, 8.975]], "O": [[3.506, 7.43, 9.183], [3.568, 4.776, 0.937], [5.668, 0.139, 5.104], [5.775, 6.774, 7.692], [2.267, 2.098, 0.471], [6.001, 4.288, 9.71], [8.965, 7.314, 5.989], [2.404, 0.437, 7.794], [5.563, 4.479, 2.564], [0.845, 9.06, 2.838], [3.051, 7.484, 2.14], [5.845, 9.688, 2.473], [8.39, 5.873, 0.029], [8.58, 6.79, 2.591], [0.303, 9.451, 5.71], [1.559, 4.886, 6.252], [9.492, 2.893, 8.76], [0.465, 4.045, 1.766], [8.075, 2.714, 2.478], [1.427, 5.149, 8.999], [5.088, 1.863, 0.693], [0.515, 2.062, 3.459], [5.196, 2.771, 4.526], [3.199, 1.538, 2.564], [2.999, 4.186, 3.792], [0.632, 6.797, 1.065], [4.722, 1.815, 7.543], [8.079, 9.838, 3.981], [2.82, 1.716, 5.585], [1.075, 8.028, 7.683], [3.034, 9.049, 4.333], [3.642, 7.454, 6.452], [2.318, 2.965, 7.796], [5.643, 6.556, 1.168], [4.897, 5.521, 4.835], [1.428, 6.929, 4.136], [9.665, 2.533, 6.124], [3.708, 5.193, 7.709], [3.387, 9.7, 0.574], [8.39, 8.461, 0.53], [7.289, 2.317, 7.326], [8.383, 4.683, 7.242], [0.328, 0.218, 9.912], [6.476, 7.744, 4.17], [7.574, 0.914, 9.871], [8.675, 9.276, 7.948], [9.616, 4.462, 4.112]], "Si": [[4.157, 6.767, 7.864], [2.204, 4.594, 7.744], [3.627, 1.291, 0.997], [9.467, 3.293, 2.938], [8.973, 7.036, 0.982], [5.17, 4.981, 0.985], [4.672, 4.166, 3.959], [9.671, 8.468, 6.913], [8.708, 3.072, 7.341], [3.188, 1.711, 7.155], [8.699, 9.761, 9.533], [6.522, 9.356, 3.926], [2.153, 8.192, 3.281]]}}, "run_times": ["a learned potential's quench at 7 K/ps in LAMMPS, 4 melts to a run, 4 runs (399 atoms): 5,058 to 5,168 s each on 4 vCPUs (Intel Xeon).", "a learned potential's quench of 6 small cells in LAMMPS (79 atoms): 340 s on 4 vCPUs (Intel Xeon).", "r²SCAN relaxation, 6 runs (79 to 81 atoms): 20 to 86 s each on 16 vCPUs (Intel Xeon).", "r²SCAN single point, 6 runs (79 to 81 atoms): 11 to 31 s each on 16 vCPUs (Intel Xeon).", "HSE06 single point, 6 runs (79 to 81 atoms): 48 to 131 s each on 16 vCPUs (Intel Xeon)."]}